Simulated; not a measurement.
{"property": "how strain changes a point defect's energies", "host": "monoclinic ZrO2", "formula": "ZrO2", "defect": "Tc on a site of Zr", "symbol": "Tc_Zr", "method": "Plane-wave PAW DFT, in a supercell of 144 sites with one k-point away from Γ, Gaussian smearing of 0.01 eV and no symmetry, at 0 K and without vibrations, dispersion or spin–orbit coupling. Each charge starts from its own lowest site, structure and spin, which a search of many sites, rebonded shapes and random moves had found in r²SCAN and HSE06, without strain. HSE06 relaxed the atoms to 0.005 eV/Å without strain, and to 0.01 at each strain of the series. DD-r²SCAN and r²SCAN each moved the atoms again, without strain. Each method has its own lattice and elastic constants, and its cutoff's middle is 510 eV in HSE06, 570 eV in DD-r²SCAN and 570 eV in r²SCAN. DD-r²SCAN is a dielectric-dependent global hybrid on r²SCAN, whose 20.6% of exact exchange is the inverse of r²SCAN's optical permittivity. Each relaxed cell was searched for lower electronic states, with an open shell's net spin held. A strained one starts from the unstrained structure and magnetic order, so another form may come lower under strain. Dipoles come from the stress less the perfect supercell's, averaged over the defect's own symmetry. Charged formation energies have Kumagai and Oba's correction, with r²SCAN's static permittivity and its slope in the strain. Their dipoles take the band edge's own slope, in place of the program's estimated offset.", "known_error": "Against measurements, and as a share of their mean size, HSE06 missed the volumes of 12 dopants in Si, Ge, GaAs and diamond by 20% on average, the pressure shifts of 16 levels in Si, Ge, GaAs and InP by 19%, and the traceless dipoles of 6 defects in Si and diamond by 26%, with every clear sign right. Most of those levels' shifts are largely the band's own. No other host was checked, and so no oxide or nitride.", "definitions": "Strain and stress are positive in tension. The conventional cell's a lies along x and its b in the plane of x and y, and tensors are listed as xx, yy, zz, yz, xz and xy. The elastic dipole is minus the formation energy's slope in the strain, with the atoms' chemical potentials fixed. The relaxation volume is that energy's slope in the pressure, where 1 Å³ is 6.24 meV/GPa. It's the crystal's change of volume at a fixed number of sites. An atom's listed neighbours are only its nearest, and may leave out bonds that are over about a tenth longer. A charged defect's values depend on where its electrons go, and have the Fermi level tied to the valence band's top unless they name the conduction band. Where a strain splits either edge, dipoles and slopes take its mean, while the series takes the highest valence state and the lowest conduction one. Under biaxial strain the crystal is a film on the named plane with a free face, and under uniaxial stress a bar along the named direction with free sides, both by linear elasticity. The values hold only for the printed form and its copies under the host's symmetry. Any form on an unlike site or along an unlike bond wasn't strained, though it can lie close in energy and have slopes of the other sign.", "notes": ["By the search it can also take the charge -5, -2, +2 and +3, at which it wasn't strained.", "All the methods share a supercell and k-point that needn't have the host's symmetry. Where an unpaired electron has nearly equal orbitals to choose from, that can pick one or turn the dipole."], "host_crystal": {"space_group": "P2_1/c", "a_b_c_Å": {"HSE06": [5.15, 5.197, 5.323], "DD-r²SCAN": [5.135, 5.199, 5.305], "r²SCAN": [5.153, 5.225, 5.33]}, "β_in_HSE06_degrees": 99.6, "volume_per_atom_Å3": {"HSE06": 11.71, "DD-r²SCAN": 11.65, "r²SCAN": 11.8}, "bulk_modulus_GPa": {"HSE06": 203, "DD-r²SCAN": 185, "r²SCAN": 176}, "elastic_constants_in_HSE06_GPa": {"C11": 344, "C12": 177, "C13": 107, "C15": 45, "C22": 393, "C23": 170, "C25": -6, "C33": 293, "C35": 1, "C44": 87, "C46": -10, "C55": 92, "C66": 130}, "band_gap_eV": {"HSE06": 5.3, "DD-r²SCAN": 6.02, "r²SCAN": 4.15}, "gap_under_pressure_meV_per_GPa": {"HSE06": -3.6, "DD-r²SCAN": 1.9, "r²SCAN": 0.8}, "dipole_to_add_per_unit_charge_for_the_conduction_band_in_HSE06_eV": [0.1, 3.7, -3.5, 0.0, -2.1, 0.0]}, "states": [{"charge": 1, "net_spin_μB": 2, "structure_in_HSE06": {"point_group_within_0.04_Å": "1", "in_words": "One Tc has 7 O at 1.92 to 2.16 Å, and lies on a site of Zr, which in the perfect crystal has 7 neighbours at a mean 2.15 Å. The largest moments, in μB, are 1.57 on Tc and 0.10 on O.", "nearest_atoms_Å": ["Tc 0.00 0.00 0.00", "O -1.58 1.07 -0.22", "O -1.18 -1.39 0.74", "O -0.74 -0.67 -1.73", "O 1.50 -1.06 -0.90", "O 0.60 1.43 1.39", "O 1.06 -0.96 1.56", "O 1.04 1.50 -1.15"]}, "Bader_charges_and_volumes_in_HSE06": "Tc +2.43 e and 9.8 Å³; the perfect host's O -1.36 e and 12.7 Å³; the perfect host's Zr +2.73 e and 9.8 Å³", "elastic_dipole_eV": {"HSE06": [-10.5, -8.4, -5.9, 0.9, -1.0, -1.1], "DD-r²SCAN": [-11.1, -8.7, -6.8, 1.0, -1.0, -1.1], "r²SCAN": [-10.0, -7.6, -6.1, 0.9, -0.9, -1.0]}, "relaxation_volume_Å3": {"HSE06": -6.2, "DD-r²SCAN": -7.3, "r²SCAN": -6.9}, "relaxation_volume_with_the_Fermi_level_at_the_conduction_band_Å3": {"HSE06": -6.8, "DD-r²SCAN": -6.9, "r²SCAN": -6.7}, "slopes_of_the_formation_energy": {"meV_per_%_of_biaxial_strain": {"(0 0 1)": {"HSE06": 130, "DD-r²SCAN": 125, "r²SCAN": 110}}, "meV_per_%_of_strain_under_uniaxial_stress": {"[1 0 0]": {"HSE06": 59, "DD-r²SCAN": 65, "r²SCAN": 59}}}}, {"charge": 0, "net_spin_μB": 3, "structure_in_HSE06": {"point_group_within_0.04_Å": "1", "in_words": "One Tc has 6 O at 1.94 to 2.15 Å, and lies 0.25 Å from a site of Zr, which in the perfect crystal has 7 neighbours at a mean 2.15 Å. The largest moments, in μB, are 2.40 on Tc and 0.11 on O.", "nearest_atoms_Å": ["Tc 0.00 0.00 0.00", "O -1.64 1.03 -0.11", "O -0.69 -0.76 -1.68", "O -1.02 -1.48 0.91", "O 1.12 1.43 -1.01", "O 1.61 -1.17 -0.72", "O 0.74 1.26 1.57"]}, "Bader_charges_and_volumes_in_HSE06": "Tc +2.20 e and 10.8 Å³", "elastic_dipole_eV": {"HSE06": [-2.2, -6.5, -0.7, -0.7, 2.1, -4.6], "DD-r²SCAN": [-1.9, -6.9, -0.1, -0.7, 1.9, -4.6], "r²SCAN": [-1.6, -6.3, 0.0, -0.6, 1.7, -4.4]}, "relaxation_volume_Å3": {"HSE06": -1.9, "DD-r²SCAN": -1.2, "r²SCAN": -1.2}, "slopes_of_the_formation_energy": {"meV_per_%_of_biaxial_strain": {"(0 0 1)": {"HSE06": 90, "DD-r²SCAN": 93, "r²SCAN": 86}}, "meV_per_%_of_strain_under_uniaxial_stress": {"[1 0 0]": {"HSE06": 6, "DD-r²SCAN": -1, "r²SCAN": -1}}}}, {"charge": -1, "net_spin_μB": 2, "structure_in_HSE06": {"point_group_within_0.04_Å": "1", "in_words": "One Tc has 6 O at 2.00 to 2.22 Å, and lies 0.22 Å from a site of Zr, which in the perfect crystal has 7 neighbours at a mean 2.15 Å. The largest moments, in μB, are 1.67 on Tc.", "nearest_atoms_Å": ["Tc 0.00 0.00 0.00", "O -0.70 -0.75 -1.71", "O -1.71 1.06 -0.13", "O -1.10 -1.51 0.93", "O 1.14 1.48 -1.04", "O 0.72 1.33 1.61", "O 1.68 -1.20 -0.81"]}, "Bader_charges_and_volumes_in_HSE06": "Tc +1.80 e and 12.3 Å³", "elastic_dipole_eV": {"HSE06": [2.9, -4.4, -1.2, -0.5, 0.6, -3.4], "DD-r²SCAN": [4.1, -4.6, 1.0, -0.6, 0.1, -3.4], "r²SCAN": [3.4, -4.7, 0.6, -0.6, 0.0, -3.3]}, "relaxation_volume_Å3": {"HSE06": -0.1, "DD-r²SCAN": 1.9, "r²SCAN": 1.5}, "relaxation_volume_with_the_Fermi_level_at_the_conduction_band_Å3": {"HSE06": 0.5, "DD-r²SCAN": 1.6, "r²SCAN": 1.4}, "slopes_of_the_formation_energy": {"meV_per_%_of_biaxial_strain": {"(0 0 1)": {"HSE06": 5, "DD-r²SCAN": 16, "r²SCAN": 19}}, "meV_per_%_of_strain_under_uniaxial_stress": {"[1 0 0]": {"HSE06": -45, "DD-r²SCAN": -60, "r²SCAN": -54}}}}], "levels": [{"transition": "(+1/0)", "above_the_valence_band_eV": {"HSE06": 1.97, "DD-r²SCAN": 2.2, "r²SCAN": 1.48}, "growth_of_its_distance_from_the_valence_band_meV_per_GPa": {"HSE06": 27, "DD-r²SCAN": 38, "r²SCAN": 36}, "growth_of_its_distance_from_the_conduction_band_meV_per_GPa": {"HSE06": -30, "DD-r²SCAN": -36, "r²SCAN": -35}}, {"transition": "(0/-1)", "above_the_valence_band_eV": {"HSE06": 3.91, "DD-r²SCAN": 4.39, "r²SCAN": 3.34}, "growth_of_its_distance_from_the_valence_band_meV_per_GPa": {"HSE06": 12, "DD-r²SCAN": 20, "r²SCAN": 17}, "growth_of_its_distance_from_the_conduction_band_meV_per_GPa": {"HSE06": -15, "DD-r²SCAN": -18, "r²SCAN": -16}}], "agreement_of_the_methods": "Each of the defect's volumes and slopes has 3 methods. Of the 14 that aren't close to zero, they differ on the sign of 1 (the volume of the charge -1), and their range is a median 20% of the largest size. They agree on the order of the charges' volumes.", "series_in_HSE06": {"hydrostatic_pressure": {"volume_change_%": [-1.5, 0.0, 1.5], "pressure_GPa": [2.91, 0.0, -3.05], "band_gap_eV": [5.294, 5.296, 5.311], "charge_+1": {"change_in_formation_energy_meV": [-123, 0, 111], "the_same_at_the_conduction_band_meV": [-125, 0, 126], "mean_distance_from_Tc_to_its_6_nearest_O_Å": [2.017, 2.022, 2.028]}, "charge_0": {"change_in_formation_energy_meV": [-32, 0, 38], "mean_distance_from_Tc_to_its_6_nearest_O_Å": [2.038, 2.044, 2.05]}, "charge_-1": {"change_in_formation_energy_meV": [13, 0, 10], "mean_distance_from_Tc_to_its_6_nearest_O_Å": [2.104, 2.112, 2.121]}, "(+1/0)_above_the_valence_band_eV": [2.063, 1.973, 1.899], "(0/-1)_above_the_valence_band_eV": [3.953, 3.908, 3.88]}, "biaxial_strain_on_(0 0 1)": {"strain_%": [-2.0, -1.0, 0.0, 1.0, 2.0], "stress_GPa": [-8.19, -4.09, 0.0, 3.97, 7.74], "volume_change_per_unit_strain": 1.05, "band_gap_eV": [5.553, 5.396, 5.296, 5.226, 5.17], "rise_of_the_valence_top_beyond_its_mean_slope_meV": [-42, -12, 0, -10, -36], "charge_+1": {"change_in_formation_energy_meV": [-328, -148, 0, 113, 197], "the_same_at_the_conduction_band_meV": [-71, -48, 0, 43, 71], "mean_distance_from_Tc_to_its_6_nearest_O_Å": [2.011, 2.017, 2.022, 2.028, 2.034]}, "charge_0": {"change_in_formation_energy_meV": [-186, -93, 0, 85, 161], "mean_distance_from_Tc_to_its_6_nearest_O_Å": [2.025, 2.034, 2.044, 2.052, 2.061]}, "charge_-1": {"change_in_formation_energy_meV": [14, 1, 0, 8, 19], "mean_distance_from_Tc_to_its_6_nearest_O_Å": [2.089, 2.101, 2.112, 2.123, 2.133]}, "(+1/0)_above_the_valence_band_eV": [2.114, 2.027, 1.973, 1.945, 1.936], "(0/-1)_above_the_valence_band_eV": [4.108, 4.001, 3.908, 3.83, 3.766]}, "uniaxial_stress_along_[1 0 0]": {"strain_%": [-1.0, 0.0, 1.0], "stress_GPa": [-2.3, 0.0, 2.43], "volume_change_per_unit_strain": 0.47, "band_gap_eV": [5.296, 5.296, 5.285], "charge_+1": {"change_in_formation_energy_meV": [-58, 0, 57], "the_same_at_the_conduction_band_meV": [-58, 0, 46], "mean_distance_from_Tc_to_its_6_nearest_O_Å": [2.021, 2.022, 2.024]}, "charge_0": {"change_in_formation_energy_meV": [-4, 0, 7], "mean_distance_from_Tc_to_its_6_nearest_O_Å": [2.042, 2.044, 2.046]}, "charge_-1": {"change_in_formation_energy_meV": [47, 0, -44], "mean_distance_from_Tc_to_its_6_nearest_O_Å": [2.11, 2.112, 2.115]}, "(+1/0)_above_the_valence_band_eV": [2.026, 1.973, 1.922], "(0/-1)_above_the_valence_band_eV": [3.958, 3.908, 3.857]}}, "run_times": ["HSE06 relaxation and search for lower states of the perfect supercell, in the DFT code (144 atoms): 37 s on one H200.", "HSE06 relaxation and search for lower states, in the DFT code, 3 runs (144 atoms): 32 to 59 s each on one H100.", "HSE06 relaxations and searches for lower states under strain of the perfect supercell, in the DFT code, 2 runs (144 atoms): 54 to 107 s each on one H100.", "HSE06 relaxations and searches for lower states under strain of the perfect supercell, in the DFT code (144 atoms): 51 s on one H200.", "HSE06 relaxations and searches for lower states under strain, in the DFT code, 3 runs (144 atoms): 188 to 419 s each on one H100.", "DD-r²SCAN relaxation and search for lower states of the perfect supercell, in the DFT code (144 atoms): 49 s on one H200.", "DD-r²SCAN relaxation and search for lower states, in the DFT code, 3 runs (144 atoms): 39 to 78 s each on one H100.", "r²SCAN relaxation and search for lower states of the perfect supercell, in the DFT code (144 atoms): 147 s on 8 vCPUs (AMD EPYC).", "r²SCAN relaxation and search for lower states, in the DFT code, 3 runs (144 atoms): 257 to 594 s each on 8 vCPUs (AMD EPYC)."]}